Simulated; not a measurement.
{"title": "Native point defects in Mo", "crystal": {"formula": "Mo", "structure": "bcc", "space group": "Im-3m (229)", "r²SCAN conventional cell's edges in Å, and its angles": [3.151, 3.151, 3.151, 90.0, 90.0, 90.0]}, "method": "Plane-wave PAW DFT in our DFT code, in a periodic cell of 108 sites, at the perfect crystal's lattice at 0 K, with no spin–orbit coupling or zero-point energy. The learned potential PET-MAD proposed the starting structures, and gives none of the values. Structures and vibrations are r²SCAN's, without spin, with 0.25 eV of Gaussian smearing and k-points about 0.24 Å⁻¹ apart. Energies are single points on an interpolated mesh that is three times as fine, extrapolated from 0.15 eV of smearing to none, each with a search for lower electronic and magnetic states at 0.33 Å⁻¹. PBEsol and RPBE take those structures, scaled to their own volumes of the crystal. The smooth cutoff's middle is 450 eV in r²SCAN and 360 eV in the others. Each energy is corrected to zero pressure, by r²SCAN's stress and bulk modulus.", "lab_check": "This method missed its lab check. The main method differed from the measured values of 12 energies of vacancies' formation and migration by 12% on average; 5 elements' activation energies of self-diffusion by 3% on average; 5 elements' diffusion coefficients at high temperatures by a factor of 6.9 on average (all too low); 7 tracers' activation energies in compounds by 27% on average (5 too high); and 4 tracers' diffusion coefficients in compounds by a factor of 110 on average (all too low). Those are in Al, Co, Cu, Mo, MoSi2, Ni2Si, Ni3Al, NiAl, TiAl and W, and we found no firm value for Ru, Rh or Ir. Only the compounds' tracers were outside our limits. Compounds were taken as exactly stoichiometric, though a slight excess of one element can move their energies by more than these misses.", "our_tests": "In r²SCAN, in five or six crystals of high symmetry, cells of over twice the size moved 24 single defects' formation energies by 2% on average (0.13 eV at most), and 10 vacancies' barriers by 2% (0.08 eV). One of those cells' 9 searches for an interstitial missed its lowest form, by 0.2 eV. Denser k-points moved such energies by under 1% on average, and prefactors by up to threefold. A second search, on another potential, repeated 20 of 20 defects' barriers, and VASP's single points differed on 13 by under 1% on average (0.04 eV at most). A search can still miss a lower form or route. ", "about": "Defects are dilute and in equilibrium, which a real film may be far from at 400 °C or less. All methods take their entropies from r²SCAN's classical harmonic vibrations, with any under 1.0 THz raised to that, and with an even thermal expansion to first order. Electrons' and spins' entropies are left out. Lengths are in Å, volumes in Å³, charges in e and moments in μB. Bader charges are rough, and are left out where the program found their basins unstable.", "search": "Each unlike site's vacancy was shaken, and an extra atom was tried in the holes and as dumbbells. DFT relaxed the lowest few of each.", "supercell": [[-9.4523, -9.4523, 0.0], [-9.4523, 0.0, -9.4523], [9.4523, 0.0, -9.4523]], "perfect crystal, in r²SCAN": {"Mo": {"mean Bader volume": 15.6}}, "sets of far-apart defects that keep the composition, eV": {"Mo's vacancy and interstitial": {"r²SCAN": 10.85, "PBEsol": 10.63, "RPBE": 10.02}}, "defects": [{"defect": "Mo vacancy", "pure": {"formation energy, eV": {"r²SCAN": 3.12, "PBEsol": 3.02, "RPBE": 2.79}, "log10 of its share of the sites at 400 °C": {"r²SCAN": -23.0, "PBEsol": -22.2, "RPBE": -20.6}}, "r²SCAN relaxation volume": -6.0, "r²SCAN formation entropy, in k": 0.8, "in r²SCAN": {"parts": [{"part": "Mo vacancy", "neighbours": {"Mo": "8 at 2.71, 6 at 3.12"}, "neighbours in the perfect cell": {"Mo": "8 at 2.73, 6 at 3.15"}}]}, "structure": {"elements, in order": "Mo107", "positions": [[-11.0226, -7.8769, -14.1837], [-7.8771, -7.8769, -14.2114], [-6.3111, -6.3109, -15.7632], [-4.7313, -4.7314, -17.3291], [-4.7314, -7.877, -14.1836], [-14.1836, -7.877, -11.0225], [-11.0291, -7.877, -11.029], [-9.4523, -6.3017, -12.604], [-7.877, -4.7314, -14.1836], [-7.8769, -7.877, -11.0343], [-6.3017, -6.3016, -12.6041], [-4.7385, -4.7386, -14.1908], [-3.1507, -3.1508, -15.7581], [-1.5703, -1.5702, -17.3293], [-4.7249, -7.8769, -11.0292], [-3.1508, -6.3058, -12.6031], [-1.5823, -4.7192, -14.1715], [-1.5704, -7.8769, -11.0226], [-14.2113, -7.8771, -7.8769], [-12.6041, -6.3017, -9.4521], [-11.0346, -4.7193, -11.0345], [-11.0344, -7.877, -7.8768], [-9.454, -6.2999, -9.4539], [-7.8769, -4.7248, -11.029], [-6.3059, -3.1508, -12.6031], [-4.7192, -1.5824, -14.1715], [-7.8769, -7.877, -7.8767], [-6.2999, -6.2999, -9.4539], [-4.7192, -4.7192, -11.0347], [-3.1508, -3.1508, -12.6032], [-1.563, -1.5631, -14.1908], [0.0093, 0.0095, -15.7634], [-4.7194, -7.8769, -7.8769], [-3.1499, -6.3016, -9.4523], [-1.563, -4.7384, -11.0155], [0.0043, -3.1507, -12.6031], [1.5754, -1.5702, -14.1837], [-1.5426, -7.8768, -7.877], [0.0095, -6.3109, -9.443], [1.5755, -4.7313, -11.0225], [-12.6041, -6.3017, -6.3016], [-11.0291, -4.7249, -7.8768], [-9.4523, -3.1498, -9.4522], [-7.877, -1.5702, -11.0225], [-11.0292, -7.877, -4.7247], [-9.454, -6.2999, -6.2998], [-7.8769, -4.7194, -7.8769], [-6.3016, -3.1498, -9.4523], [-4.7383, -1.5631, -11.0154], [-3.1507, 0.0042, -12.6031], [-7.8769, -7.877, -4.7193], [-6.2999, -6.2999, -6.2998], [-4.7248, -4.7247, -7.8769], [-3.1508, -3.1507, -9.4481], [-1.5822, -1.5823, -11.0347], [0.0001, 0.0001, -12.604], [-4.7247, -7.877, -4.7246], [-3.1499, -6.3016, -6.3017], [-1.5703, -4.7313, -7.877], [0.0002, -3.1517, -9.4522], [1.5754, -1.5768, -11.029], [3.1506, 0.0001, -12.604], [0.0094, -6.311, -6.311], [1.5754, -4.7591, -7.8769], [3.1507, -3.1518, -9.4522], [4.7331, -1.5824, -11.0345], [-9.4522, -3.1498, -6.3017], [-7.8769, -1.5425, -7.877], [-6.311, 0.0094, -9.443], [-9.4522, -6.3017, -3.1499], [-7.8769, -4.7247, -4.7247], [-6.3016, -3.1498, -6.3016], [-4.7313, -1.5702, -7.8769], [-3.1517, 0.0001, -9.4522], [-7.877, -7.8769, -1.5426], [-6.3016, -6.3016, -3.1498], [-4.7192, -4.7192, -4.7191], [-3.1508, -3.1507, -6.3058], [-1.5767, -1.5768, -7.8769], [-0.0016, -0.0017, -9.4539], [-3.1507, -6.3058, -3.1507], [-1.5631, -4.7384, -4.7383], [0.0001, -3.1518, -6.3016], [1.5755, -1.5822, -7.8768], [3.1524, -0.0017, -9.4539], [3.1507, -3.1518, -6.3016], [4.7276, -1.5769, -7.8768], [6.3024, 0.0001, -9.4522], [-6.311, 0.0093, -6.3111], [-6.3058, -3.1508, -3.1508], [-4.7385, -1.563, -4.7384], [-3.1518, 0.0, -6.3016], [-6.3109, -6.3111, 0.0094], [-4.7384, -4.7386, -1.5629], [-3.1509, -3.1508, -3.1507], [-1.5824, -1.5824, -4.7191], [-0.0016, -0.0017, -6.2998], [0.0042, -3.1508, -3.1507], [1.5754, -1.5769, -4.7247], [3.1525, -0.0017, -6.2998], [6.3025, 0.0001, -6.3017], [-3.1508, 0.0042, -3.1508], [-3.1508, -3.1509, 0.0043], [-1.5632, -1.5632, -1.563], [0.0, 0.0001, -3.1498], [3.1507, 0.0001, -3.1499], [0.0094, 0.0096, 0.0094]]}}, {"defect": "Mo interstitial", "pure": {"formation energy, eV": {"r²SCAN": 7.74, "PBEsol": 7.62, "RPBE": 7.22}, "log10 of its share of the sites at 400 °C": {"r²SCAN": -52.1, "PBEsol": -51.2, "RPBE": -48.3}}, "r²SCAN relaxation volume": 24.3, "r²SCAN formation entropy, in k": 10.9, "in r²SCAN": {"parts": [{"part": "Mo interstitial", "neighbours": {"Mo": "1 at 2.21, 1 at 2.27, 1 at 2.48, 2 at 2.63, 2 at 2.78"}, "Bader charge": -0.22, "Bader volume": 14.8}], "dumbbell": "Mo and Mo share Mo's site, 2.21 Å apart along about ⟨22-1⟩.", "other atoms far off any site, with that distance": [["Mo", 1.1]]}, "structure": {"elements, in order": "Mo109", "positions": [[-11.0787, -7.8558, -14.1276], [-7.8723, -7.8724, -14.1643], [-6.2017, -6.2017, -15.5226], [-4.7278, -4.7279, -17.3362], [-4.6981, -7.8858, -14.1499], [-14.1273, -7.8981, -11.0786], [-11.0141, -7.8751, -11.0186], [-9.4473, -6.3035, -12.6004], [-7.8858, -4.6982, -14.1499], [-7.873, -7.873, -11.0171], [-6.3021, -6.3022, -12.5462], [-4.7054, -4.7055, -14.1276], [-3.173, -3.1731, -15.7576], [-1.5735, -1.5736, -17.3224], [-4.7319, -7.8746, -11.0207], [-3.1493, -6.3044, -12.5873], [-1.578, -4.7527, -14.1632], [-1.6033, -7.868, -11.0564], [-14.078, -7.8851, -7.8654], [-12.5571, -6.2859, -9.4694], [-11.0011, -4.7235, -11.0431], [-11.008, -7.8707, -7.8799], [-9.4422, -6.3033, -9.4502], [-7.8745, -4.732, -11.0207], [-6.3043, -3.1494, -12.5873], [-4.7526, -1.5781, -14.1632], [-7.8768, -7.8769, -7.877], [-6.3003, -6.3003, -9.4414], [-4.7288, -4.7289, -11.008], [-3.1705, -3.1706, -12.564], [-1.6883, -1.6884, -14.0704], [-0.2552, -0.2554, -15.3494], [-4.7457, -7.8832, -7.874], [-3.1632, -6.2976, -9.4498], [-1.5785, -4.7386, -11.0095], [-0.0082, -3.172, -12.5784], [1.5966, -1.6265, -14.1276], [-1.6757, -7.8688, -7.8886], [-0.0016, -6.3072, -9.4537], [1.5543, -4.6751, -11.0786], [-12.5824, -6.2977, -6.2887], [-11.031, -4.7228, -7.877], [-9.4561, -3.1714, -9.4652], [-7.8679, -1.6033, -11.0564], [-11.0217, -7.8793, -4.7333], [-9.4504, -6.3116, -6.3037], [-7.8831, -4.7457, -7.874], [-6.2975, -3.1633, -9.4498], [-4.7385, -1.5786, -11.0095], [-3.1719, -0.0083, -12.5784], [-7.8807, -7.8808, -4.7369], [-6.3027, -6.3028, -6.3166], [-4.7283, -4.7283, -7.8748], [-3.1525, -3.1526, -9.4362], [-1.5862, -1.5862, -11.0005], [-0.0018, -0.0019, -12.5279], [-4.7396, -7.8787, -4.7353], [-3.1647, -6.2958, -6.3006], [-1.5699, -4.7316, -7.877], [-0.0057, -3.1367, -9.4533], [1.5773, -1.5618, -11.0186], [3.1489, 0.0049, -12.6004], [0.0057, -6.2998, -6.3003], [1.5673, -4.6258, -7.8654], [3.1665, -3.1048, -9.4694], [4.7289, -1.5489, -11.0431], [-9.4679, -3.1967, -6.2845], [-7.8687, -1.6757, -7.8886], [-6.3071, -0.0017, -9.4537], [-9.4503, -6.3064, -3.1535], [-7.8786, -4.7397, -4.7353], [-6.2957, -3.1648, -6.3006], [-4.7315, -1.5699, -7.877], [-3.1366, -0.0058, -9.4533], [-7.8813, -7.8814, -1.5897], [-6.2995, -6.2996, -3.2258], [-4.7152, -4.7153, -4.7535], [-3.1488, -3.1489, -6.3177], [-1.5731, -1.5732, -7.8791], [0.0014, 0.0013, -9.4373], [-3.1295, -6.2933, -3.1755], [-1.5629, -4.723, -4.7444], [-0.0038, -3.1382, -6.3042], [1.5817, -1.5558, -7.8799], [3.1491, 0.0101, -9.4503], [3.1547, -3.1301, -6.2887], [4.7296, -1.5787, -7.877], [6.281, -0.0038, -9.4652], [-6.2998, 0.0056, -6.3003], [-6.2932, -3.1296, -3.1755], [-4.7229, -1.563, -4.7444], [-3.1381, -0.0039, -6.3042], [-6.0461, -6.0463, -0.4041], [-4.6131, -4.6132, -1.6835], [-3.1309, -3.131, -3.1899], [-1.5726, -1.5727, -4.746], [-0.0011, -0.0012, -6.3125], [0.0029, -3.1521, -3.1667], [1.5731, -1.5695, -4.7333], [3.1408, 0.0018, -6.3037], [6.2557, -0.0157, -6.2845], [-3.1521, 0.0028, -3.1667], [-3.1283, -3.1284, 0.0037], [-1.5959, -1.596, -1.6263], [0.0008, 0.0007, -3.2078], [3.146, 0.0019, -3.1535], [-0.0997, -0.0998, -0.2315], [-7.1251, -7.1252, -17.6285], [-8.629, -8.629, -17.0299]]}}], "run_times": ["r²SCAN relaxation of the crystal, and its stresses in each functional, in our DFT code (1 atoms): 15 s on 16 vCPUs (AMD EPYC).", "r²SCAN relaxation in our DFT code, 5 runs (107 to 109 atoms): 10 to 19 s each on one H200.", "r²SCAN single point, with a search for lower electronic states, in our DFT code, 3 runs (107 to 109 atoms): 28 to 31 s each on one H200.", "PBEsol single point, with a search for lower electronic states, in our DFT code, 3 runs (107 to 109 atoms): 15 to 19 s each on one H200.", "RPBE single point, with a search for lower electronic states, in our DFT code, 3 runs (107 to 109 atoms): 22 to 25 s each on one H200.", "r²SCAN vibrations in our DFT code, 4 runs (107 to 109 atoms): 11 to 285 s each on one H200.", "search for forms on a learned potential, 2 runs (107 to 109 atoms): 26 to 77 s each on 16 vCPUs (AMD EPYC).", "r²SCAN single points on proposed structures in our DFT code, 2 runs (107 to 109 atoms): 9 to 12 s each on one H200."]}